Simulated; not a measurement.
{"material": "R-3m Bi₄Se₃(0001) on P6₃/m Sr₃GaN₃(0001)", "family": "metals on semiconductors and insulators", "design": {"substrate": "Sr3GaN3", "film": "Bi4Se3", "fit": 1}, "method": "One abrupt interface between two stoichiometric slabs in vacuum, at 0 K, with the film strained to the substrate. Indices are on the axes of each space group's standard setting. Each crystal was relaxed beforehand in r²SCAN+rVV10 in VASP. The learned potential PET-MAD ranked its faces and endings, and with D3 chose the arrangement, and but for magnetic metals and some other magnets set the film's thinning and inner displacements and each slab's far face, which DFT holds as they are. r²SCAN+rVV10 in our DFT code (PAW, 480 eV, dipole correction) relaxed up to 6 Å on each side of the interface, and the same atoms of each slab alone, for up to three pairs of endings. The values are those of the pair with the highest work of separation less the cost of its two cuts, which is the potential's less what the bare slabs gain in DFT. Band edges are those of the unstrained bulk crystals in HSE06, plus any spin–orbit shift from r²SCAN in VASP, lined up by the atoms' potentials in each slab's middle, and followed to the interface along any field there.", "check_against_measurements": {"summary": "The barriers were compared with published measurements on 249 pairs, whatever face was measured and with a pair's two barriers related by its measured gap, and were 0.45 eV off for electrons and 0.53 for holes (root mean square), with the largest misses on wide gaps. Their differences between two substrates under one metal beat predicting none, though for electrons only narrowly without the gaps of over 5 eV, but those between two metals on one substrate didn't: they were 0.44 eV off against 0.38, though 70% of those measured at 0.2 eV or more had the right sign. The works were compared with those of 62 pairs, mostly from liquid drops on ceramics or glass and then raised by 28% (the median by which the solid metals' calculated surface energies exceed their liquids' measured surface tensions), and were 0.76 J/m² too high on average, most of all on nitrides, SiC and diamond, and their differences were worse than predicting none (1.04 against 0.54 J/m²). The dipole is unchecked. Where two metals' barriers were calculated to differ by 0.65 eV or more, the measured difference was typically a third of that, so a ranking of metals is the calculation's, and may not hold in real contacts. The 25 electron barriers that were calculated at 0.6 eV or less, with 1.5 eV or more for holes, were 0.5 eV too low on average. About a fifth of the library was added after this comparison: most of its magnets, ordered alloys and semimetals, every crystal of over 24 atoms, and those with Pr, Nd or a noble gas. Eleven electron barriers with those metals, seven of them Cr's, were then 0.77 eV off, or 0.43 without Cr on BN, which was 2.2 eV too low. Three more were stopped unfinished.", "properties": {"electron barrier": {"bar": "missed, with an error in a change of substrate of 0.63 eV, against a bar of 0.40 and 1.31 for predicting no change", "least_change_taken_as_resolved": "0.65 eV"}, "hole barrier": {"bar": "missed, with an error in a change of substrate of 0.80 eV, against a bar of 0.40 and 1.71 for predicting no change", "least_change_taken_as_resolved": "0.8 eV"}}, "failed": {"a barrier's change between two metals on one substrate": "an error of 0.44 eV, against a bar of 0.40 and 0.38 for predicting no change", "work of separation": "an error in a change of 1.04 J/m², against a bar of 0.45 and 0.54 for predicting no change"}}, "known_limit": "Against measurements of liquid metals on crystals with a gap, this method's works of separation did worse than predicting no change. They are those of ideal, clean faces, and can be many times the measured ones, above all on diamond, SiC and nitrides.", "warnings": ["Nothing tests how far the two crystals would react in time, or whether this interface could be grown. Other faces, endings or oxygen contents can give very different values."], "caution": "Some of these results are doubtful; see the notes after them.", "substrate": {"formula": "Sr3GaN3", "space_group": "P6_3/m", "lattice_lengths_A": [7.549, 7.549, 5.401], "face": "(0001)", "cells_in_the_ending": 1, "outer_planes_before_relaxing": "Sr₃GaN₃, Sr₃GaN₃ at 2.7 Å", "on_the_relaxed_bare_face": "each element's outermost atom lies at a depth of 0.0 Å for Ga, 0.1 Å for Sr and 0.2 Å for N", "hse06_gap_eV": 1.42, "r2scan_rvv10_gap_without_spin_orbit_coupling_eV": 0.83, "spin_orbit_coupling_included": true, "bare_ionisation_energy_eV": 4.11, "bare_electron_affinity_eV": 2.69}, "film": {"formula": "Bi4Se3", "space_group": "R-3m", "lattice_lengths_A": [4.275, 4.275, 40.73], "face": "(0001)", "cells_in_the_ending": 1, "outer_planes_before_relaxing": "Se, Bi at 1.5 Å", "on_the_relaxed_bare_face": "each element's outermost atom lies at a depth of 0.0 Å for Se and 1.4 Å for Bi", "note": "The lattice lengths are the unstrained crystal's, and the bare levels the strained film's.", "bare_work_function_eV": 5.23}, "fit": "3 cells of Bi₄Se₃(0001) on 1 of Sr₃GaN₃(0001), with [1-100] along [11-20], in 49.3 Å² and 84 atoms; the film is strained by +1.9% and +1.9% in the plane and −3.3% along its normal", "values": {"electron_barrier_eV": 0.8, "hole_barrier_eV": 0.62, "work_of_separation_J_per_m2": 0.61, "shortest_distance_across_A": 2.81, "interface_dipole_eV": 1.74}, "standard_errors": {"electron_barrier_eV": 0.08, "hole_barrier_eV": 0.08, "interface_dipole_eV": 0.08}, "definitions": {"electron_barrier_eV": "The substrate's conduction edge less the Fermi level.", "hole_barrier_eV": "The Fermi level less the substrate's valence edge.", "work_of_separation_J_per_m2": "The energy to part the interface into two relaxed slabs, with the film still strained.", "shortest_distance_across_A": "The shortest distance between an atom of the substrate and one of the film.", "interface_dipole_eV": "How far joining raises the film's levels against the substrate's, from where a common vacuum level puts them.", "standard_errors": "Rough allowances for tied endings, a field in a slab, charge in r²SCAN's bands or a semimetal's gap on the k-mesh. They aren't statistical, and leave out the method's own error."}, "search": ["the learned potential PET-MAD, with D3's dispersion, relaxed 32 placings of 2 pairs of endings, and has a work of separation of 0.68 J/m² for this one", "Sr₃GaN₃ ends, before relaxing and in one cell of its face, in Sr₃GaN₃, Sr₃GaN₃ at 2.7 Å", "Bi₄Se₃ ends, before relaxing and in one cell of its face, in Se, Bi at 1.5 Å"], "other_endings": ["in the same DFT with Bi₄Se₃ ending in Bi, Bi at 1.7 Å, which ranks 0.03 J/m² behind: electron barrier 0.84 eV, hole barrier 0.58 eV, dipole +1.04 eV and work of separation 0.57 J/m², with a bare work function of 4.56 eV for Bi₄Se₃ and Bi–Ga nearest across (its joined cell's furthest atom, of N, moved 0.14 Å)"], "bonding": "shortest distance across 2.81 Å (Se–Ga, the film's atom first); contacts within 1.17 times their covalent radii and 0.7 Å of both atoms' shortest: Se–Ga 2.0 per nm² at 2.81 Å, Se–Sr 12.2 per nm² at 3.43–3.57 Å", "structure": {"cell_A": [[7.549, 0.0, 0.0], [-3.774, 6.537, 0.0], [0.0, 0.0, 50.4]], "symbols": "Sr Sr Sr Ga N N N Sr Sr Sr Ga N N N Sr Sr Sr Ga N N N Sr Sr Sr Ga N N N Sr Sr Sr Ga N N N Sr Sr Sr Ga N N N Sr Sr Sr Ga N N N Sr Sr Sr Ga N N N Sr Sr Sr Ga N N N Bi Bi Se Bi Se Bi Se Bi Bi Se Bi Se Bi Se Bi Bi Se Bi Se Bi Se", "substrate_atoms": 63, "positions_from_the_learned_potential_A": [[-2.22, 4.7, 7.79], [1.41, 6.11, 7.78], [0.81, 2.26, 7.78], [3.77, 2.18, 7.63], [2.89, 3.89, 7.8], [5.69, 2.08, 7.8], [2.72, 0.56, 7.8], [5.91, 1.87, 10.43], [2.44, 0.48, 10.43], [2.97, 4.19, 10.44], [-0.0, 4.36, 10.4], [0.78, 2.62, 10.41], [-1.9, 4.55, 10.41], [1.12, 5.91, 10.41], [-2.15, 4.68, 13.13], [1.35, 6.06, 13.13], [0.8, 2.34, 13.13], [3.77, 2.18, 13.13], [2.97, 3.91, 13.13], [5.68, 2.01, 13.13], [2.68, 0.62, 13.13], [5.92, 1.86, 15.83], [2.42, 0.48, 15.83], [2.98, 4.2, 15.83], [-0.0, 4.36, 15.83], [0.8, 2.62, 15.83], [-1.9, 4.53, 15.83], [1.1, 5.92, 15.83], [-2.15, 4.68, 18.53], [1.35, 6.06, 18.53], [0.8, 2.34, 18.53], [3.77, 2.18, 18.53], [2.97, 3.91, 18.53], [5.68, 2.01, 18.53], [2.68, 0.62, 18.53], [5.92, 1.86, 21.23], [2.42, 0.48, 21.23], [2.98, 4.2, 21.23], [-0.0, 4.36, 21.23], [0.8, 2.62, 21.23], [-1.9, 4.53, 21.23], [1.1, 5.92, 21.23], [-2.15, 4.68, 23.93], [1.35, 6.06, 23.93], [0.8, 2.34, 23.93], [3.77, 2.18, 23.93], [2.97, 3.91, 23.93], [5.68, 2.01, 23.93], [2.68, 0.62, 23.93], [5.92, 1.86, 26.63], [2.43, 0.48, 26.63], [2.98, 4.2, 26.63], [0.0, 4.36, 26.64], [0.79, 2.62, 26.62], [-1.9, 4.55, 26.62], [1.12, 5.91, 26.62], [-2.19, 4.72, 29.36], [1.42, 6.08, 29.35], [0.79, 2.27, 29.35], [3.78, 2.18, 29.3], [2.92, 3.89, 29.18], [5.69, 2.07, 29.18], [2.73, 0.58, 29.18], [0.03, 0.01, 42.77], [-1.23, 2.19, 41.07], [-2.49, 4.36, 38.59], [0.02, 0.0, 37.13], [2.55, 0.04, 35.31], [-2.5, 4.38, 33.53], [0.03, 0.01, 31.98], [3.8, 2.19, 42.77], [2.54, 4.37, 41.07], [5.06, 0.0, 38.59], [3.8, 2.18, 37.13], [6.29, 2.18, 35.31], [5.08, 0.03, 33.52], [3.8, 2.19, 32.14], [0.03, 4.37, 42.77], [2.54, 0.01, 41.07], [1.28, 2.18, 38.59], [0.02, 4.36, 37.13], [2.56, 4.34, 35.31], [1.3, 2.17, 33.52], [0.02, 4.37, 31.98]], "relaxed_positions_A": [[-2.22, 4.7, 7.79], [1.41, 6.11, 7.78], [0.81, 2.26, 7.78], [3.77, 2.18, 7.63], [2.89, 3.89, 7.8], [5.69, 2.08, 7.8], [2.72, 0.56, 7.8], [5.91, 1.87, 10.43], [2.44, 0.48, 10.43], [2.97, 4.19, 10.44], [-0.0, 4.36, 10.4], [0.78, 2.62, 10.41], [-1.9, 4.55, 10.41], [1.12, 5.91, 10.41], [-2.15, 4.68, 13.13], [1.35, 6.06, 13.13], [0.8, 2.34, 13.13], [3.77, 2.18, 13.13], [2.97, 3.91, 13.13], [5.68, 2.01, 13.13], [2.68, 0.62, 13.13], [5.92, 1.86, 15.83], [2.42, 0.48, 15.83], [2.98, 4.2, 15.83], [0.0, 4.36, 15.83], [0.8, 2.62, 15.83], [-1.9, 4.53, 15.83], [1.1, 5.92, 15.83], [-2.15, 4.68, 18.53], [1.35, 6.06, 18.53], [0.8, 2.34, 18.53], [3.77, 2.18, 18.53], [2.97, 3.91, 18.53], [5.68, 2.01, 18.53], [2.68, 0.62, 18.53], [5.92, 1.86, 21.23], [2.42, 0.48, 21.23], [2.98, 4.2, 21.23], [0.0, 4.36, 21.23], [0.8, 2.62, 21.23], [-1.9, 4.53, 21.23], [1.1, 5.92, 21.23], [-2.15, 4.68, 23.93], [1.35, 6.06, 23.93], [0.8, 2.34, 23.93], [3.77, 2.18, 23.93], [2.97, 3.91, 23.93], [5.68, 2.01, 23.93], [2.68, 0.62, 23.93], [5.92, 1.87, 26.62], [2.44, 0.48, 26.62], [2.98, 4.19, 26.62], [0.0, 4.36, 26.66], [0.79, 2.62, 26.63], [-1.9, 4.55, 26.63], [1.11, 5.91, 26.63], [-2.19, 4.73, 29.36], [1.43, 6.08, 29.35], [0.78, 2.27, 29.35], [3.78, 2.18, 29.3], [2.92, 3.88, 29.17], [5.69, 2.07, 29.17], [2.73, 0.58, 29.17], [0.03, 0.01, 42.75], [-1.23, 2.19, 41.05], [-2.49, 4.37, 38.57], [0.02, 0.01, 37.11], [2.55, 0.03, 35.28], [-2.51, 4.36, 33.52], [0.02, 0.01, 31.97], [3.8, 2.19, 42.75], [2.54, 4.37, 41.05], [5.06, 0.01, 38.57], [3.8, 2.19, 37.11], [6.29, 2.18, 35.28], [5.07, 0.03, 33.52], [3.8, 2.19, 32.12], [0.03, 4.37, 42.75], [2.54, 0.01, 41.05], [1.28, 2.19, 38.57], [0.02, 4.37, 37.11], [2.55, 4.35, 35.28], [1.3, 2.17, 33.52], [0.02, 4.37, 31.98]], "largest_force_eV_per_A": 0.025}, "notes_on_the_results": {"warnings": ["Bi₄Se₃ has few states at its Fermi level, which its faces, strain or doping can therefore move, and it's calculated without spin–orbit coupling. On this k-mesh its slab shows a gap of 0.16 eV, within which that level is unsure, and the standard errors allow half of it."]}, "run_times": ["structure search with the learned potential PET-MAD and D3 (84 atoms): 168 s on 16 vCPUs (AMD EPYC).", "r²SCAN+rVV10 potentials and edges of a bulk crystal in our DFT code (14 atoms): 10 s on 16 vCPUs (AMD EPYC).", "HSE06 band edges of a bulk crystal in our DFT code (14 atoms): 19 s on 16 vCPUs (AMD EPYC).", "r²SCAN+rVV10 relaxation of a slab in our DFT code, 5 runs (21 to 84 atoms): 22 to 854 s each on 16 vCPUs (Intel Xeon).", "r²SCAN+rVV10 single point of a slab in our DFT code, 3 runs (63 to 84 atoms): 141 to 813 s each on 60 vCPUs (AMD EPYC, Intel Xeon).", "r²SCAN+rVV10 single point of a slab in our DFT code, 2 runs (21 atoms): 61 to 87 s each on 16 vCPUs (Intel Xeon)."]}